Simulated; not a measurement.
{"formula": "Ba3Gd2MoO9", "space_group": "C2/c", "property": "magnetic ordering temperature, exchange couplings and magnons", "method": {"name": "r²SCAN fit to collinear orders' energies, with a classical Monte Carlo", "program": "The DFT code and UppASD 6.0.2", "known_error": "Our tests had too few crystals with such spins to give its error."}, "notes": ["These values belong to the calculated collinear order, which may well not be the real one, and another order would have others.", "The couplings are from the energies of collinear orders, with the relaxed crystal held. 13 runs were made, in cells of up to 60 atoms. The k-meshes have 12 to 24 points.", "The magnons are from linear spin-wave theory without anisotropy.", "The Curie–Weiss temperature is much rougher than an ordering temperature, and can have the wrong sign where couplings compete.", "A coupling's neighbours are the number of such pairs that an atom of its first site has, on average.", "With the same couplings, quantum spins S would have mean-field and Curie–Weiss temperatures (S + 1)/S times as large as these classical ones.", "The model leaves out the spins' dipolar energy, which matters where they order at a few kelvin.", "The remaining notes are on the crystal's structure and ground state.", "The gap in r²SCAN is typically 20 to 30% too narrow, by our tests.", "r²SCAN can choose the wrong magnetic order, or give one to a crystal that really has none."], "caution": "The crystal's structure or ground state is in some doubt; see the notes after the results.", "structure": {"cell": {"a": 10.578, "b": 6.004, "c": 14.899, "beta": 90.75}, "sites": [["Ba", "4e", 0, 0.0054, 0.25], ["Ba", "8f", 0.1652, 0.5, 0.4158], ["Gd", "8f", 0.1685, 0.4964, 0.6669], ["Mo", "4a", 0, 0, 0], ["O", "4e", 0, 0.4871, 0.25], ["O", "8f", 0.0634, 0.2634, 0.5591], ["O", "8f", 0.0913, 0.1883, 0.0838], ["O", "8f", 0.1467, -0.0012, 0.9234], ["O", "8f", 0.2274, 0.1816, 0.729]], "relaxed_in": "r²SCAN", "starting_structure": "a guess, made by putting other elements into another crystal's structure, and relaxing or resizing it with learned potentials"}, "values": {"neel_temperature_K": 0.81, "mean_field_temperature_K": 1.4, "curie_weiss_temperature_K": -0.75, "model_keeps_the_order": true, "magnon_bandwidth_meV": 0.12, "fastest_magnon_speed_km_per_s": 0.04, "slowest_magnon_speed_km_per_s": 0.02, "mean_spins_with_what_they_induce_μB": {"Gd": 7.0}, "chief_couplings": [{"pair": "Gd–Gd", "distance_Å": 4.24, "neighbours": 2, "spins": "opposed", "J_meV": -0.08}, {"pair": "Gd–Gd", "distance_Å": 4.37, "neighbours": 1, "spins": "opposed", "J_meV": -0.11}, {"pair": "Gd–Gd", "distance_Å": 6.0, "neighbours": 2, "spins": "parallel", "J_meV": 0.02}, {"pair": "Gd–Gd", "distance_Å": 6.06, "neighbours": 1, "spins": "parallel", "J_meV": 0.02}, {"pair": "Gd–Gd", "distance_Å": 6.08, "neighbours": 2, "spins": "parallel", "J_meV": 0.02}, {"pair": "Gd–Gd", "distance_Å": 6.08, "neighbours": 1, "spins": "parallel", "J_meV": -0.01}]}, "ground_state": {"method": "r²SCAN", "program": "dft", "energy_above_hull_meV_per_atom": 1, "magnetic_order": "antiferromagnetic", "kind_of_order_is_decided_in_this_method": false}, "notes_on_the_results": {"notes": ["They are fitted to E = −Σ J e·e over pairs of unit vectors, so a positive J favours parallel spins. There are 7 couplings, out to 6.1 Å, which take in those of longer bonds. Of the couplings, 1 is too small to tell from none, and taken as none. The fit misses the energies by 0.00 meV per spin, where those energies span 0.28 meV per spin.", "All of one atom's couplings add up to: Gd +0.36 meV. In such a sum each counts as positive where it favours this order. In the model, parallel spins lie 0.28 meV per spin above this order, with the structure held.", "In the model this order is stable against every small turn, so no spiral, canting or other order lies lower.", "The remaining notes are on the crystal's structure and ground state.", "The magnetic order is undecided, since the lowest states are too close to rank with confidence.", "The gap depends on the order: in r²SCAN and on the same k-points, another state, with a net moment of 7.0 μB per formula unit, has a gap that is 0.17 eV narrower."]}, "run_times": {"this_property": ["r²SCAN single point, 13 runs (spin-polarised): from 19 s (30 atoms, 24 k-points) to 2.1 min (60 atoms, 12 k-points) on 16 vCPUs (Intel Xeon), summing to 11 min.", "UppASD, classical Heisenberg Monte Carlo temperature scan with the model's ground state and spin waves (4 spins and 18 couplings per cell, supercells of some thousands of spins): 44 s on 16 vCPUs (AMD EPYC).", "Together these used 3.1 vCPU-hours."]}}